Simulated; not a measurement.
{"series": "Single impacts of Ar at 15 eV on Si(100), along the normal, aimed at a point 0.1 Å from the highest atom of the first element in the host's formula", "what_changes": "the surface's ending or coverage, and with it the atoms at the aim", "about": "These values are gathered from the members' own records, and the series may have further members that aren't given here. A pair of members is compared in the methods that have both. The methods disagree on it if two put it in opposite orders, each by more than any stated margin, and it's otherwise too close to tell if one is within that margin. Signs are counted likewise. A percentage is null where the mean size is within the margin. Agreement between methods doesn't show that they're right.", "quantities": [{"quantity": "the share of its energy that the projectile takes away, in %", "methods_and_checks": ["Each value is from one trajectory of a neutral atom into a slab at rest, by Born–Oppenheimer dynamics in VASP in the functional that is named. It hasn't been checked against measurements. The periodic cells are small, which can change what leaves and the damage. Such cells were tested against much larger ones with Ar, on a learned potential. Where either cell lost an atom off its top, both lost as many in about 70%. The counts of broken bonds differed by 28% of their mean. Bonds are judged by distance."], "members": [{"member": "Si(100)-(2×1), with one Br on each dimer atom", "note": "In r²SCAN: The Ar is reflected, and keeps 3.79 eV (25.2% of its energy). Nothing else leaves within 418 fs. Its own record lists a doubt.", "r²SCAN": 25.2}, {"member": "Si(100)-(2×1), with one Cl on each dimer atom", "note": "In r²SCAN: The Ar is reflected, and keeps 0.13 eV (0.9% of its energy). Nothing else leaves within 505 fs. Once relaxed, atoms of the slab that have moved by over 1 Å: 1 Si and 4 Cl (the deepest began level with the host's top). The furthest move is 3.70 Å. Bonds between its remaining atoms that are broken: 2 Si–Si and 2 Si–Cl. New ones: 3 Si–Cl (2.08 to 2.46 Å). Its own record lists a doubt.", "r²SCAN": 0.9}, {"member": "Si(100)-(2×1), with one F on each dimer atom", "note": "In r²SCAN: The Ar is reflected, and keeps 0.73 eV (4.9% of its energy). Nothing else leaves within 352 fs. Once relaxed, atoms of the slab that have moved by over 1 Å: 1 F (it began 1.5 Å above the host's top). The furthest move is 6.62 Å. Bonds between its remaining atoms that are broken: 1 Si–F and 1 Si–Si. New ones: 2 Si–F (1.76 to 1.78 Å).", "r²SCAN": 4.9}, {"member": "Si(100)-(2×1), with one H on each dimer atom", "note": "In r²SCAN: The Ar is reflected, and keeps 0.74 eV (4.9% of its energy). Nothing else leaves within 413 fs. No bond is left broken or new. Its own record lists a doubt.", "r²SCAN": 4.9}, {"member": "bare Si(100), with buckled dimers (p(2×2))", "note": "In r²SCAN: The Ar is reflected, and keeps 0.79 eV (5.3% of its energy). Nothing else leaves within 517 fs. Its own record lists a doubt.", "r²SCAN": 5.3}, {"member": "bare Si(100), with buckled dimers (p(2×2)), after adding 10.2 Cl per nm²", "note": "In r²SCAN: The Ar is reflected, and keeps 1.52 eV (10.1% of its energy). Knocked off the top: SiCl₃. Once relaxed, the slab's remaining atoms are within 0.3 Å of their places, and no bond between them is broken or new.", "r²SCAN": 10.1}, {"member": "bare Si(100), with buckled dimers (p(2×2)), after adding 13.5 F per nm²", "note": "In r²SCAN: The Ar is reflected, and keeps 1.85 eV (12.3% of its energy). Nothing else leaves within 286 fs. No bond is left broken or new. Its own record lists a doubt.", "r²SCAN": 12.3}]}, {"quantity": "the projectile's greatest depth beneath the top layer of Si atoms, in Å", "methods_and_checks": ["Each value is from one trajectory of a neutral atom into a slab at rest, by Born–Oppenheimer dynamics in VASP in the functional that is named. It hasn't been checked against measurements. That layer's height is the one above which the slab at rest has about one such atom per 30 Å²."], "members": [{"member": "Si(100)-(2×1), with one Br on each dimer atom", "note": "Its highest Si, which is bonded to 3 Si and 1 Br, lies 0.0 Å above that layer, and its highest atom of any kind 2.1 Å. Its own record lists a doubt.", "r²SCAN": -3.4}, {"member": "Si(100)-(2×1), with one Cl on each dimer atom", "note": "Its highest Si, which is bonded to 3 Si and 1 Cl, lies 0.0 Å above that layer, and its highest atom of any kind 1.9 Å. Its own record lists a doubt.", "r²SCAN": -2.62}, {"member": "Si(100)-(2×1), with one F on each dimer atom", "note": "Its highest Si, which is bonded to 3 Si and 1 F, lies 0.0 Å above that layer, and its highest atom of any kind 1.5 Å.", "r²SCAN": -1.35}, {"member": "Si(100)-(2×1), with one H on each dimer atom", "note": "Its highest Si, which is bonded to 3 Si and 1 H, lies 0.0 Å above that layer, and its highest atom of any kind 1.4 Å. Its own record lists a doubt.", "r²SCAN": -0.91}, {"member": "bare Si(100), with buckled dimers (p(2×2))", "note": "Its highest Si, which is bonded to 3 Si, lies 0.0 Å above that layer, and its highest atom of any kind 0.0 Å. Its own record lists a doubt.", "r²SCAN": -0.38}, {"member": "bare Si(100), with buckled dimers (p(2×2)), after adding 10.2 Cl per nm²", "note": "Its highest Si, which is bonded to 1 Si and 3 Cl, lies 2.8 Å above that layer, and its highest atom of any kind 3.8 Å.", "r²SCAN": -4.39}, {"member": "bare Si(100), with buckled dimers (p(2×2)), after adding 13.5 F per nm²", "note": "Its highest Si, which is bonded to 2 Si and 2 F, lies 0.2 Å above that layer, and its highest atom of any kind 1.2 Å. Its own record lists a doubt.", "r²SCAN": -1.74}]}, {"quantity": "the greatest kinetic energy of any of the slab's atoms, in eV", "methods_and_checks": ["Each value is from one trajectory of a neutral atom into a slab at rest, by Born–Oppenheimer dynamics in VASP in the functional that is named. It hasn't been checked against measurements."], "members": [{"member": "Si(100)-(2×1), with one Br on each dimer atom", "note": "Its own record lists a doubt.", "r²SCAN": 7.76}, {"member": "Si(100)-(2×1), with one Cl on each dimer atom", "note": "Its own record lists a doubt.", "r²SCAN": 8.73}, {"member": "Si(100)-(2×1), with one F on each dimer atom", "r²SCAN": 8.5}, {"member": "Si(100)-(2×1), with one H on each dimer atom", "note": "Its own record lists a doubt.", "r²SCAN": 6.05}, {"member": "bare Si(100), with buckled dimers (p(2×2))", "note": "Its own record lists a doubt.", "r²SCAN": 10.1}, {"member": "bare Si(100), with buckled dimers (p(2×2)), after adding 10.2 Cl per nm²", "r²SCAN": 2.49}, {"member": "bare Si(100), with buckled dimers (p(2×2)), after adding 13.5 F per nm²", "note": "Its own record lists a doubt.", "r²SCAN": 2.86}]}, {"quantity": "the potential energy at the step with the greatest force on the projectile, in eV", "methods_and_checks": ["Single points in VASP on structures from one r²SCAN trajectory for each member, counted from the slab at rest and the projectile far away. All the methods share those structures, and what an impact leaves is partly chance, so their agreement doesn't make a jump between members a trend. No such energy has been checked against a measurement."], "members": [{"member": "Si(100)-(2×1), with one Br on each dimer atom", "note": "Its own record lists a doubt.", "r²SCAN": 9.16, "r²SCAN+rVV10": 9.04, "PBEsol": 8.51, "RPBE": 9.32}, {"member": "Si(100)-(2×1), with one Cl on each dimer atom", "note": "Its own record lists a doubt.", "r²SCAN": 6.93, "r²SCAN+rVV10": 6.82, "PBEsol": 6.4, "RPBE": 7.09}, {"member": "Si(100)-(2×1), with one F on each dimer atom", "r²SCAN": 5.2, "r²SCAN+rVV10": 5.11, "PBEsol": 4.92, "RPBE": 5.51, "HSE06": 5.18}, {"member": "Si(100)-(2×1), with one H on each dimer atom", "note": "Its own record lists a doubt.", "r²SCAN": 7.66, "r²SCAN+rVV10": 7.5, "PBEsol": 7.08, "RPBE": 8.06, "HSE06": 7.73}, {"member": "bare Si(100), with buckled dimers (p(2×2))", "note": "Its own record lists a doubt.", "r²SCAN": 5.77, "r²SCAN+rVV10": 5.64, "PBEsol": 5.33, "RPBE": 6.21}, {"member": "bare Si(100), with buckled dimers (p(2×2)), after adding 10.2 Cl per nm²", "r²SCAN": 9.31, "r²SCAN+rVV10": 9.18, "PBEsol": 8.57, "RPBE": 9.7}, {"member": "bare Si(100), with buckled dimers (p(2×2)), after adding 13.5 F per nm²", "note": "Its own record lists a doubt.", "r²SCAN": 7.78, "r²SCAN+rVV10": 7.64, "PBEsol": 7.29, "RPBE": 8.28}], "agreement": {"margin": 0.2, "all methods": {"on_each_member's_sign": {"agree": 7, "disagree": 0}, "on_each_pair's_order": {"agree": 19, "disagree": 0, "too_close_to_tell": 2}}, "r²SCAN+rVV10 against r²SCAN": {"on_each_member's_sign": {"agree": 7, "disagree": 0}, "on_each_pair's_order": {"agree": 19, "disagree": 0, "too_close_to_tell": 2}, "mean_difference": -0.126, "mean_absolute_difference_as_percent_of_the_mean_size": 1.7, "mean_absolute_difference_in_changes_between_members_as_percent_of_their_mean_size": 1.4}, "PBEsol against r²SCAN": {"on_each_member's_sign": {"agree": 7, "disagree": 0}, "on_each_pair's_order": {"agree": 19, "disagree": 0, "too_close_to_tell": 2}, "mean_difference": -0.53, "mean_absolute_difference_as_percent_of_the_mean_size": 7.2, "mean_absolute_difference_in_changes_between_members_as_percent_of_their_mean_size": 9.5}, "RPBE against r²SCAN": {"on_each_member's_sign": {"agree": 7, "disagree": 0}, "on_each_pair's_order": {"agree": 19, "disagree": 0, "too_close_to_tell": 2}, "mean_difference": 0.337, "mean_absolute_difference_as_percent_of_the_mean_size": 4.6, "mean_absolute_difference_in_changes_between_members_as_percent_of_their_mean_size": 8.4}, "HSE06 against r²SCAN": {"on_each_member's_sign": {"agree": 2, "disagree": 0}, "on_each_pair's_order": {"agree": 1, "disagree": 0}, "mean_difference": 0.025, "mean_absolute_difference_as_percent_of_the_mean_size": 0.7, "mean_absolute_difference_in_changes_between_members_as_percent_of_their_mean_size": 3.7}}}, {"quantity": "the lasting energy of the relaxed slab and of all that left it, in eV", "methods_and_checks": ["Single points in VASP on structures from one r²SCAN trajectory for each member, counted from the slab at rest and the projectile far away. All the methods share those structures, and what an impact leaves is partly chance, so their agreement doesn't make a jump between members a trend. No such energy has been checked against a measurement. The periodic cells are small, which can change what leaves and the damage. Such cells were tested against much larger ones with Ar, on a learned potential. Where either cell lost an atom off its top, both lost as many in about 70%. The counts of broken bonds differed by 28% of their mean. Bonds are judged by distance."], "members": [{"member": "Si(100)-(2×1), with one Br on each dimer atom", "note": "It's left out, since a repeat in a larger cell disagrees on whether any bond is left broken. Its own record lists a doubt."}, {"member": "Si(100)-(2×1), with one Cl on each dimer atom", "note": "One k-point couples the damage to its periodic images, so each method's value includes +0.23 eV, by which a shifted 2×2 mesh changes r²SCAN's on the same structures. Its own record lists a doubt.", "r²SCAN": 4.78, "r²SCAN+rVV10": 4.63, "PBEsol": 4.13, "RPBE": 5.01}, {"member": "Si(100)-(2×1), with one F on each dimer atom", "note": "One k-point couples the damage to its periodic images, so each method's value includes +0.16 eV, by which a shifted 2×2 mesh changes r²SCAN's on the same structures.", "r²SCAN": 2.98, "r²SCAN+rVV10": 2.95, "PBEsol": 2.71, "RPBE": 2.94}, {"member": "Si(100)-(2×1), with one H on each dimer atom", "note": "No bond is left broken or new. Its own record lists a doubt."}, {"member": "bare Si(100), with buckled dimers (p(2×2))", "note": "It's left out, since the impact seems to leave a free electron, whose energy the k-points would overstate. Its own record lists a doubt."}, {"member": "bare Si(100), with buckled dimers (p(2×2)), after adding 10.2 Cl per nm²", "note": "One k-point couples the damage to its periodic images, so each method's value includes +0.03 eV, by which a shifted 2×2 mesh changes r²SCAN's on the same structures.", "r²SCAN": 2.49, "r²SCAN+rVV10": 2.85, "PBEsol": 2.56, "RPBE": 1.89}, {"member": "bare Si(100), with buckled dimers (p(2×2)), after adding 13.5 F per nm²", "note": "No bond is left broken or new. Its own record lists a doubt."}], "agreement": {"margin": 0.3, "all methods": {"on_each_member's_sign": {"agree": 3, "disagree": 0}, "on_each_pair's_order": {"agree": 2, "disagree": 0, "too_close_to_tell": 1}}, "r²SCAN+rVV10 against r²SCAN": {"on_each_member's_sign": {"agree": 3, "disagree": 0}, "on_each_pair's_order": {"agree": 2, "disagree": 0, "too_close_to_tell": 1}, "mean_difference": 0.06, "mean_absolute_difference_as_percent_of_the_mean_size": 5.3, "mean_absolute_difference_in_changes_between_members_as_percent_of_their_mean_size": 22.3}, "PBEsol against r²SCAN": {"on_each_member's_sign": {"agree": 3, "disagree": 0}, "on_each_pair's_order": {"agree": 2, "disagree": 0, "too_close_to_tell": 1}, "mean_difference": -0.283, "mean_absolute_difference_as_percent_of_the_mean_size": 9.7, "mean_absolute_difference_in_changes_between_members_as_percent_of_their_mean_size": 31.4}, "RPBE against r²SCAN": {"on_each_member's_sign": {"agree": 3, "disagree": 0}, "on_each_pair's_order": {"agree": 3, "disagree": 0}, "mean_difference": -0.137, "mean_absolute_difference_as_percent_of_the_mean_size": 8.5, "mean_absolute_difference_in_changes_between_members_as_percent_of_their_mean_size": 36.2}}}]}